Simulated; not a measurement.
{"reaction": "SiH3N(CH3)2 + SiH4 → Si2H6 + HN(CH3)2", "what": "Silylation in the gas: the SiH3 of SiH4 takes the place of N(CH3)2 on Si, and that leaves with its H.", "about": "One reaction of two uncharged molecules in the gas. The first is a precursor for atomic layer or chemical vapour deposition, a fragment of one or the product of its earlier exchanges, and the other a co-reactant, etchant, by-product or radical that it may meet. Such reactions run where doses overlap, and are only analogues of those on a surface. The reaction was listed by rule, so the same pair may react faster in another way, and its molecules may never have been made. Each is taken as a monomer, though some, such as BH3 and many of Al's, dimerise. Formulas show which atoms are joined, and no multiple bonds.", "method": {"program": "PySCF 2.15.1, in Gaussian basis sets with density fitting. Elements beyond Kr have scalar-relativistic core potentials, and lighter ones no relativity.", "search": "The learned potential OrbMol-v2 searched each molecule's shapes, conformers and spins. It sought the path from random guesses with the bonds half made, and by drawing the free molecules together, and followed each saddle down on both sides. Isomers of one complex are taken to interconvert freely.", "structures": "The lowest few forms of each molecule and the lowest path's saddles were relaxed in ωB97X-D3(BJ), in def2-TZVP with def2-SVP on C and H. So were that path's intermediates, and the reactants' complex and the deepest one where the potential binds them by over 34 kJ/mol, in one whole spin. That functional also gave the harmonic vibrations (by finite differences), the dipoles, the Mayer bond orders and the Hirshfeld charges, whose free atoms are spherical, spin-restricted Hartree–Fock ones.", "energies": "Single points on those structures in def2-TZVPD, with no counterpoise correction. ωB97M-V is the main method, and each molecule has the spin that is lowest in it. Open shells are unrestricted, and so is a singlet saddle, pair's complex or molecule with a partly filled d shell, where ωB97X-D3(BJ) finds that lower. Those states were tested for stability only in that functional, from which the others start. The d⁰ molecules of Cr, Ru and Os were tested too, unless a doubt says otherwise, but are taken as open shells only where all four functionals prefer that by 8 kJ/mol or more, since exact exchange favours it. Other singlet molecules are restricted and untested. r²SCAN has no exact exchange, and usually puts barriers too low. Spin–orbit coupling is left out, but for the levels of free O, OH and halogen atoms, which are from separate first-order PBE0 runs in our DFT code.", "CCSD(T)": "On restricted Hartree–Fock orbitals with a frozen core, in def2-TZVPP, plus MP2's change on going to def2-QZVPP. It isn't extrapolated to a complete basis. Transition metals' outer s and p shells, and the d shells of Ga to Br and In to I, are correlated in these valence bases with no counterpoise correction, which overbinds their saddles and complexes (by up to 26 kJ/mol, or 39%, in a few tests in MP2).", "thermal_terms": "Ideal gases at 1 bar, of rigid rotors with unscaled harmonic vibrations, each in one conformer. The entropy of modes under about 100 cm⁻¹ is damped by Grimme's formula. All the methods share these terms.", "rates": "Transition-state theory from the free reactants over each saddle, with Eckart's tunnelling. That is in series with their meeting, as hard spheres 5 Å across, and with the products' parting, by detailed balance with such a meeting (or for a single product, with its falling apart at kT/h). They're forward rates, in the limit of high pressure, with any complex in a steady state. An error of 10 kJ/mol changes one eightfold at 300 °C. The shared entropies' error can be tenfold too, and isn't in the spread."}, "known_errors": ["Against measurements on small molecules, ωB97M-V missed three of our five marks. Its reaction enthalpies are off by 7 kJ/mol on average (8%) in 27 cases with no transition metal, which passed, and by 20 (24%) in 14 with one, which missed. Its 16 rates of abstraction are off threefold on average, which passed. Its 12 other rates are off twentyfold, and their changes between like cases by 106%, which missed. The worst are its only two of transition metals: Ti(NMe2)4 with NH3 is ten million times too slow, for no known reason, and Fe(CO)4 with H2, which changes spin, 20,000 times too fast. Its 20 activation energies are off by 7 kJ/mol (42%), which missed. In that order CCSD(T), which lacks that Ti case, is off by 6%, 16%, elevenfold, eightfold and 21%. Four more cases have no calculated rate. Nearly all the rates are of silanes and germanes, and none is of Mo, W, Ru, Rh or Ir, nor of an exchange between centres, a silylation, an addition to an oxo or a transfer of O.", "In 47 random cases with a rate, most of them small, a separate search from other random starts gave one over ten times higher in 1 (2%), by 300,000 times, and over ten times lower in 2.", "DFT refines only the potential's lowest saddle for a stage, unless that fails. "], "molecules": {"SiH3N(CH3)2": {"spin": "singlet", "reacting_bonds": ["Si–N 1.72 Å, order 1.11"], "charges_e": ["Si +0.34"], "dipole_D": 1.06, "symmetry_number": 1}, "SiH4": {"spin": "singlet", "reacting_bonds": ["H–Si 1.48 Å, order 0.96"], "dipole_D": 0.0, "symmetry_number": 12}, "Si2H6": {"spin": "singlet", "reacting_bonds": ["Si–Si 2.33 Å, order 0.95"], "charges_e": ["Si +0.20"], "dipole_D": 0.0, "symmetry_number": 6}, "HN(CH3)2": {"spin": "singlet", "reacting_bonds": ["H–N 1.01 Å, order 0.98"], "dipole_D": 1.07, "symmetry_number": 1}}, "reaction_enthalpy_at_298_K_kJ_mol": {"ωB97M-V": 53.2, "PW6B95-D3(BJ)": 44.8, "PBE0-D3(BJ)": 35.8, "r²SCAN-D4": 43.2, "CCSD(T)": 50.0, "range": "17.4 kJ/mol, 38% of their mean size", "signs": "agree"}, "of_which_zero_point_kJ_mol": 7.6, "reaction_entropy_at_298_K_J_mol_K": 13.1, "ωB97M-V_reaction_free_energy_at_1_bar_kJ_mol": {"100 °C": 48.2, "200 °C": 46.6, "300 °C": 45.0, "400 °C": 43.3}, "paths": [{"whole_spin": "singlet", "tries": 128, "path": "The lowest found. A lower one may exist.", "stages": [{"imaginary_mode_cm-1": "262i", "enthalpy_over_the_free_reactants_at_298_K_kJ_mol": {"ωB97M-V": 173.9, "PW6B95-D3(BJ)": 170.2, "PBE0-D3(BJ)": 150.8, "r²SCAN-D4": 159.4, "CCSD(T)": 176.9, "range": "26.1 kJ/mol, 16% of their mean size", "signs": "agree"}, "of_which_zero_point_kJ_mol": 5.2, "entropy_at_298_K_J_mol_K": -136.7, "parting": ["Si–N 1.85 Å, order 0.76", "H–Si 2.16 Å, order 0.40"], "forming": ["Si–Si 3.08 Å, order 0.34", "H–N 1.11 Å, order 0.65"], "charge_on_the_first_reactants_atoms_e": 0.34, "structure_Å": "C 0.00 0.00 0.00; H 0.68 -0.70 -0.50; H -0.69 -0.56 0.65; H 0.59 0.70 0.61; N -0.75 0.77 -1.00; C -1.42 -0.04 -2.03; H -1.78 0.63 -2.82; H -2.27 -0.59 -1.60; H -0.71 -0.75 -2.47; Si -1.86 2.06 -0.27; H -2.79 1.11 0.44; H -1.18 2.85 0.77; H -2.67 2.77 -1.27; Si 0.18 3.66 -1.91; H -0.55 4.83 -1.29; H 1.63 4.03 -1.69; H -0.13 1.57 -1.47; H -0.01 3.93 -3.39"}]}], "rates": {"°C": [100, 200, 300, 400], "log10_rate_constant_cm3_per_molecule_and_s": {"ωB97M-V": [-37.9, -32.6, -29.1, -26.7], "PW6B95-D3(BJ)": [-37.4, -32.2, -28.8, -26.4], "PBE0-D3(BJ)": [-34.7, -30.1, -27.0, -24.9], "r²SCAN-D4": [-35.9, -31.0, -27.8, -25.5], "CCSD(T)": [-38.3, -33.0, -29.4, -26.9], "range": [3.6, 2.9, 2.4, 2.0]}, "ωB97M-V_log10_chance_per_collision": [-28.6, -23.3, -19.9, -17.5], "ωB97M-V_limited_at_300_°C_by": "a saddle", "ωB97M-V_tunnelling_factor_at_the_highest_saddle": [1.0, 1.0, 1.0, 1.0]}, "run_times": ["search over shapes, conformers and spins, with the learned potential OrbMol-v2, 4 runs (5 to 13 atoms): 13 to 25 s each on 4 vCPUs (AMD EPYC, Intel Xeon).", "ωB97X-D3(BJ) relaxations and vibrations, and single points in four functionals, in PySCF, 4 runs (5 to 13 atoms): 24 to 245 s each on 4 vCPUs (AMD EPYC).", "search for a reaction's path, with the learned potential OrbMol-v2, 2 runs (18 atoms): 458 to 489 s each on 16 vCPUs (AMD EPYC).", "ωB97X-D3(BJ) saddle search and vibrations, and single points in four functionals, in PySCF (18 atoms): 423 s on 8 vCPUs (AMD EPYC).", "CCSD(T) in a triple-zeta basis, and MP2 in that and a quadruple-zeta one, in PySCF (18 atoms): 1,034 s on 16 vCPUs (Intel Xeon).", "CCSD(T) in a triple-zeta basis, and MP2 in that and a quadruple-zeta one, in PySCF (13 atoms): 349 s on 8 vCPUs (AMD EPYC).", "CCSD(T) in a triple-zeta basis, and MP2 in that and a quadruple-zeta one, in PySCF, 3 runs (5 to 10 atoms): 38 to 91 s each on 4 vCPUs (AMD EPYC)."]}